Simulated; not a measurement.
{"series": "Adsorption of AsH3 on β-Ga₂O₃(010)", "what_changes": "how the surface is ended", "about": "These values are gathered from the members' own records, and the series may have further members that aren't given here. A pair of members is compared in the methods that have both. The methods disagree on it if two put it in opposite orders, each by more than any stated margin, and it's otherwise too close to tell if one is within that margin. Signs are counted likewise. A percentage is null where the mean size is within the margin. Agreement between methods doesn't show that they're right.", "quantities": [{"quantity": "adsorption energy, in eV", "methods_and_checks": ["Plane-wave PAW DFT, with one adsorbate in a periodic slab's cell. A learned potential proposed the poses, r²SCAN+rVV10 relaxed the best, and the other functionals took its lowest structure, which they relaxed again on metals and left as it was elsewhere, so another form may be lower in them. Each value is for the lowest structure found in which the adsorbate stays whole, counted from the clean slab and the free adsorbate, and is negative for binding. A member that reacted in every start, or in effect in its lowest structure, is missing. Reactions weren't searched for and no barrier was calculated, so a member with no remark on a lower product may be only metastable too. Members can also differ in their cell, as each one's coverage shows, and unlike surfaces in their slab's thickness and in how fully they're ended."], "members": [{"member": "bare β-Ga₂O₃(010)", "note": "0.7 per nm²; As bonded to the surface's Ga at 2.52 Å; counted from a metastable form of the clean slab; the search also met a lower product of a reaction, at -2.36 eV in r²SCAN+rVV10; its class is unchecked against measurements", "r²SCAN+rVV10": -1.05, "rev-vdW-DF2": -0.87, "RPBE-D3": -0.85, "HSE06-D3": -1.12, "ωB97M-V": -1.01}, {"member": "fluorinated β-Ga₂O₃(010), with 2.9 terminal F and 8.7 bridging F per nm²", "note": "0.7 per nm²; As bonded to the surface's Ga at 2.45 Å, with 1 Ga–F bond of the slab opened; counted from a metastable form of the clean slab; its class is unchecked against measurements", "r²SCAN+rVV10": -1.22, "rev-vdW-DF2": -1.04, "RPBE-D3": -0.94, "HSE06-D3": -1.3, "ωB97M-V": -1.16}, {"member": "hydroxylated β-Ga₂O₃(010), with 5.8 terminal OH and 5.8 bridging OH per nm²", "note": "0.7 per nm²; As partly bonded to the surface's Ga at 3.09 Å; counted from a metastable form of the clean slab; its class is unchecked against measurements", "r²SCAN+rVV10": -0.42, "rev-vdW-DF2": -0.3, "RPBE-D3": -0.32, "HSE06-D3": -0.48, "ωB97M-V": -0.43}], "agreement": {"margin": 0.05, "all methods": {"on_each_member's_sign": {"agree": 3, "disagree": 0}, "on_each_pair's_order": {"agree": 3, "disagree": 0}}, "rev-vdW-DF2 against r²SCAN+rVV10": {"on_each_member's_sign": {"agree": 3, "disagree": 0}, "on_each_pair's_order": {"agree": 3, "disagree": 0}, "mean_difference": 0.16, "mean_absolute_difference_as_percent_of_the_mean_size": 17.8, "mean_absolute_difference_in_changes_between_members_as_percent_of_their_mean_size": 7.5}, "RPBE-D3 against r²SCAN+rVV10": {"on_each_member's_sign": {"agree": 3, "disagree": 0}, "on_each_pair's_order": {"agree": 3, "disagree": 0}, "mean_difference": 0.193, "mean_absolute_difference_as_percent_of_the_mean_size": 21.6, "mean_absolute_difference_in_changes_between_members_as_percent_of_their_mean_size": 22.5}, "HSE06-D3 against r²SCAN+rVV10": {"on_each_member's_sign": {"agree": 3, "disagree": 0}, "on_each_pair's_order": {"agree": 3, "disagree": 0}, "mean_difference": -0.07, "mean_absolute_difference_as_percent_of_the_mean_size": 7.8, "mean_absolute_difference_in_changes_between_members_as_percent_of_their_mean_size": 2.5}, "ωB97M-V against r²SCAN+rVV10": {"on_each_member's_sign": {"agree": 3, "disagree": 0}, "on_each_pair's_order": {"agree": 3, "disagree": 0}, "mean_difference": 0.03, "mean_absolute_difference_as_percent_of_the_mean_size": 4.1, "mean_absolute_difference_in_changes_between_members_as_percent_of_their_mean_size": 8.8}}}]}